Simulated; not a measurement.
{"film": "amorphous In–Zn oxide (In:Zn = 2:1)", "defect": "one added O", "series": "Added O atoms in amorphous In–Zn oxide (In:Zn = 2:1), from site to site", "method": "Plane-wave PAW DFT in our DFT code, at the one k-point (¼, ¼, ¼) and at the film's own fixed lattice. r²SCAN found the structures, with the middle of a smooth cutoff at 330 eV in the searches and then at 540 eV. HSE06, DD-PBE0 and HISS are single points at those structures, at 510 eV. DD-PBE0 has 1/ε∞ = 0.246 of exact exchange, by the film's calculated ε∞, and HISS is a double range-separated hybrid. An even number of electrons was relaxed without spin, and then tested for a lower magnetic state in r²SCAN, but in the hybrids only at a peroxide's saddles with a narrow gap. \"HSE06, relaxed\" is no single point, but has each structure converged again in HSE06. At each charge DFT relaxed starting structures about the site. Where a first round of those gave a form of the wanted sort, with an even number of electrons, a learned potential proposed more. The lowest form of that sort was taken, which needn't be the lowest in the cell. Where hops were searched, it then settled, step by step, into any lower minimum that it reaches with its charge kept, either over less than 0.2 eV or, if that minimum is no hop away, by a way no higher than its lowest hop. The film wasn't annealed about it. At −2 the added O is an oxide ion like the rest, and is taken to be the one that is left over when all O are matched to the perfect film's sites by the least movement. At 0 two O are bonded, as a peroxide. The first starts lay within about 3.5 Å of the chosen O, and were followed wherever they relaxed to. The charge −1, which has one hole within 4.2 Å of the added O, was searched from their forms. A single hole counts as trapped if two atoms have at least 0.45 of its spin in r²SCAN, by Hirshfeld's moments. r²SCAN tends to spread a hole, and to distort the film too little about it. It may find none where a hybrid would, and the hybrids' single points may bind one too weakly. That, or a missed form, would make the correlation energy U too low. So a hole was also relaxed in HSE06 directly, with the metals pushed back from one O near the defect, and the spin set there. It began from r²SCAN's lowest minimum, or from the form with no hole, and r²SCAN's starts may include its result. In \"HSE06, relaxed\", levels and comparisons between sites take the lower of the two forms, unless that hole went over 4.2 Å away. Where it's over 0.1 eV the lower, those comparisons leave out the other methods' values that involve this charge, as a film's means always do. They leave out those values in every method where HSE06's hole didn't stay at the defect, and r²SCAN's lies over 0.2 eV above one that spread or went elsewhere. A hop moves the defect by over 1.5 Å, or changes which anions are bonded to each other. It keeps its charge all the way, and in r²SCAN has a barrier back of at least 0.15 eV. Ways on which the charge leaves for a band weren't aimed at, and don't count. An oxide ion often moves by pushing on the next, so any O within 3 Å of it may make that move. But where the spare's own place moves no more than 1.5 Å, it's called a rearrangement, and isn't ranked among the ion's hops. A peroxide's paths were searched without spin, so a lower one on which its two holes part would be missed. A hop's barrier is r²SCAN's highest saddle over the start, with no zero-point energy or correction for images. Where it has several, those within 0.1 eV of that one were tested too, and some lower ones, as where its prefactor is large. So was every saddle at which a peroxide's bond is over 1.6 Å long, or shared with a third O, as the hybrids raise those. Its rate adds the waiting time over any of them that lengthens the wait by a quarter or more in some method. An untested one may still be the slowest. A rate is along that one way, and counts no time in any minimum but the start. A hop's end may fall further. A single hop may be undone, so these aren't the activation energies of diffusion. Climbing-image nudged elastic bands (NEBs) ran towards the likeliest neighbouring minima. A saddle was sought at each hump, and any that converged was relaxed down both sides, until saddles, or NEBs with no hump, joined the two ends, or a few rounds had run. The lowest hops found are given, with each sort of end in turn. Rates are from harmonic transition-state theory with quantum modes and no thermal expansion, times Skodje and Truhlar's tunnelling factor for a parabolic barrier. A prefactor is one saddle's rate divided by exp(−barrier/kT), so it includes the zero-point energy, which the barrier leaves out. Every method's rate has r²SCAN's prefactor, in which any other mode within 15 cm⁻¹ of zero counts as 15. The modes are the whole cell's, at the lower cutoff. Structures and charges are r²SCAN's. A way that was still unjoined after a few rounds of NEBs was dropped, unless those put it under every joined hop, in which case more were run. In, Ga and Zn count as bonded to O, F or N within 2.65, 2.35 and 2.5 Å, and to Cl within 0.35 more. Two anions are bonded within 2.1 Å, or 2.3 with Cl. A metal's count of O leaves out an added O₂. Its bond to O is broken or made if it passes that length by 0.15 Å on both sides.", "film's_making": "The film is modelled by 8 cubic, periodic and stoichiometric cells of 168 atoms, with no surface and no hydrogen of their own. A learned potential cooled each from a melt, at 30 K/ps from 1,900 to 700 K, at no pressure. Most compositions were cooled more slowly, but those like this one then tend to crystallise. r²SCAN relaxed the cells to zero pressure, though a cube keeps a shear stress of about 1 GPa, and aged them: it put a vacancy (neutral, and +2) or a proton at each O, or a hydride beside each metal atom, relaxed, undid that and relaxed again, and kept any form that was over 0.04 eV lower with no O–O or metal–metal bond. A wider search can still find lower ones. A sputtered or ALD film isn't made so, and its structure may differ.", "known_errors": "At 14 sites of seven such defects in two compositions, r²SCAN's search was repeated with about twice the starts and paths. Two, of F and Cl in an O's place, found lower starts and hadn't ended. Of the others' 14 lowest barriers, eight stayed within 0.05 eV, and six fell, by 3 to 23%, so a lower hop is often missed. Converged again in cells four times as large, in r²SCAN at the lower cutoff, 13 barriers moved by 0.06 eV (root mean square; 4% of their mean), and one of them by about 20%. Another, which moves 26 atoms, didn't converge there. At the same structures, 94 r²SCAN barriers, none of them O₂'s, differed in VASP by 0.05 eV (root mean square; 4% of their mean), and the oxide ion's by 9%. Against the RPA at the same structures, 131 barriers of F, Cl, N₂ and the oxide ion differed by 8% in r²SCAN, 4% in HSE06, 5% in DD-PBE0 and 14% in HISS (root mean squares, over their mean of 1.3 eV). But 31 of a peroxide were on average 5% under the RPA's in r²SCAN, and 28% over it in HSE06, 33% in DD-PBE0 and 55% in HISS. These defects' prefactors weren't tested, and nor was the harmonic approximation.", "lab_check": "We know of no measured barrier or rate that is surely this defect's, so these values are unchecked.", "cell": {"atoms": "In48 Zn24 O96", "side_Å": 13.08, "film's_density_g/cm³": 6.48}, "site": "cell 8, site 97, an O that was chosen at random, apart from its cell's others, though its defect then led to a lower form of the cell", "charges": [{"charge": "−2", "start": {"it_is": "an oxide ion", "its_anions": [{"atom": "O", "its_metals_(and_how_many_O_each_has)": "Zn at 1.91 Å (5 O), Zn at 2.12 Å (6 O), In at 2.15 Å (6 O), Zn at 2.39 Å (5 O)", "Bader_charge_e": -1.3}]}, "other_charges'_lowest_forms,_with_electrons_at_the_conduction_edge": {"0": {"away_Å": 3.4, "over_this_start,_with_that_move_but_no_barrier_eV": {"r²SCAN": 1.08, "HSE06": 1.21, "DD-PBE0": 1.79, "HISS": 1.89, "HSE06, relaxed": 1.3}}, "−1": {"away_Å": 0.5, "over_this_start,_with_that_move_but_no_barrier_eV": {"HSE06, relaxed": 0.88}}}, "search": "22 relaxations at neighbouring places, 16 NEBs and 18 saddles, some of which may be the same", "hops": [{"hop": "the spare oxide ion moves on", "the_spare's_place_moves,_whichever_O_takes_it,_by_Å": 7.1, "saddles_on_the_way": 3, "film's_change": {"furthest_move": "O by 2.36 Å", "move_over_0.5_Å": "5 O and 1 Zn", "bonds_broken": "5 In–O and 3 Zn–O", "bonds_made": "5 In–O and 3 Zn–O"}, "saddle": {"its_unstable_mode_moves_most": "O", "moving_O's_metals": "In at 2.11 Å (5 O), In at 2.22 Å (5 O), In at 2.26 Å (5 O)", "atoms_within_3.5_Å_of_the_moving_O_xyz": "O 0.00 0.00 0.00; In 1.24 1.05 -1.34; In -2.01 -0.94 -0.06; In 1.62 -0.22 1.57; O -1.80 -0.75 2.02; O 2.23 -1.71 0.16; In 0.66 -2.67 -0.81; O 1.14 2.68 -0.03; In -0.35 2.51 1.44; O 0.62 1.15 2.75; O -2.16 -0.82 -2.17; O -1.28 -2.92 -0.06; O -0.22 1.65 -2.78; O 3.23 0.85 0.61; O 2.74 -0.16 -2.16", "imaginary_wavenumber_cm⁻¹": 69}, "end": {"it_is": "an oxide ion", "its_anions": [{"atom": "O", "its_metals_(and_how_many_O_each_has)": "In at 2.08 Å (5 O), In at 2.16 Å (6 O), In at 2.19 Å (6 O), In at 2.30 Å (7 O)", "Bader_charge_e": -1.29}]}, "end_over_the_start_eV": {"r²SCAN": 0.95, "HSE06": 1.0, "DD-PBE0": 1.0, "HISS": 1.06, "HSE06, relaxed": 0.98}, "barrier_eV": {"r²SCAN": 1.12, "HSE06": 1.15, "DD-PBE0": 1.15, "HISS": 1.16, "HSE06, relaxed": 1.12}, "barrier's_range_across_methods": {"eV": 0.04, "percent_of_their_mean": 3}, "zero-point_change_eV": 0.04, "other_saddles_that_slow_it": [{"over_r²SCAN's_highest_eV": {"r²SCAN": -0.05, "HSE06": -0.11, "DD-PBE0": -0.11, "HISS": -0.17}, "imaginary_wavenumber_cm⁻¹": 31, "zero-point_change_eV": 0.06, "prefactor_THz": {"100 °C": 0.024, "250 °C": 0.03, "400 °C": 0.033}}], "rates": {"100 °C": {"prefactor_THz": 0.15, "log10_of_the_rate_per_second": {"r²SCAN": -4.4, "HSE06": -4.4, "DD-PBE0": -4.4, "HISS": -4.5, "HSE06, relaxed": -4.1}, "range_in_decades": 0.4}, "250 °C": {"prefactor_THz": 0.17, "log10_of_the_rate_per_second": {"r²SCAN": -0.1, "HSE06": 0.0, "DD-PBE0": 0.0, "HISS": 0.0, "HSE06, relaxed": 0.2}, "range_in_decades": 0.3}, "400 °C": {"prefactor_THz": 0.18, "log10_of_the_rate_per_second": {"r²SCAN": 2.3, "HSE06": 2.4, "DD-PBE0": 2.4, "HISS": 2.5, "HSE06, relaxed": 2.6}, "range_in_decades": 0.3}}, "notes": ["Its rates count the other saddle given too, while the barrier and the prefactor beside them are those of r²SCAN's highest alone. A height over it is from single points at both saddles, as the search left them, with spin tested only at a narrow gap. Relaxed HSE06 takes HSE06's."]}, {"hop": "the spare oxide ion moves on", "the_spare's_place_moves,_whichever_O_takes_it,_by_Å": 1.64, "saddles_on_the_way": 2, "film's_change": {"furthest_move": "O by 1.64 Å", "move_over_0.5_Å": "4 O, 2 In and 2 Zn", "bonds_broken": "5 In–O and 3 Zn–O", "bonds_made": "6 In–O and 3 Zn–O"}, "saddle": {"its_unstable_mode_moves_most": "O", "moving_O's_metals": "Zn at 1.95 Å (4 O), Zn at 2.02 Å (5 O), Zn at 2.30 Å (5 O), In at 2.33 Å (6 O)", "atoms_within_3.5_Å_of_the_moving_O_xyz": "O 0.00 0.00 0.00; Zn -0.25 -1.67 -0.98; Zn 0.00 1.86 0.78; Zn -0.57 0.96 -2.02; In -2.27 -0.10 0.53; O -1.74 1.71 -0.51; O -1.83 -2.18 0.00; O 0.02 -0.78 -2.79; O 1.01 -2.06 2.04; O 1.04 1.47 2.49; O -1.66 -0.27 2.62; In 0.41 -0.42 3.09; O 1.32 2.97 -0.25; O 1.17 -2.95 -1.12; Zn 1.94 -1.28 -2.46; Zn 2.34 1.93 -1.59; In 2.33 -2.50 0.54", "imaginary_wavenumber_cm⁻¹": 64}, "end": {"it_is": "an oxide ion", "its_anions": [{"atom": "O", "its_metals_(and_how_many_O_each_has)": "Zn at 1.95 Å (4 O), Zn at 2.05 Å (5 O), In at 2.13 Å (5 O), In at 2.39 Å (6 O)", "Bader_charge_e": -1.3}]}, "end_over_the_start_eV": {"r²SCAN": 1.13, "HSE06": 1.16, "DD-PBE0": 1.17, "HISS": 1.23, "HSE06, relaxed": 1.15}, "barrier_eV": {"r²SCAN": 1.66, "HSE06": 1.73, "DD-PBE0": 1.73, "HISS": 1.9, "HSE06, relaxed": 1.72}, "barrier's_range_across_methods": {"eV": 0.24, "percent_of_their_mean": 14}, "zero-point_change_eV": -0.02, "rates": {"100 °C": {"prefactor_THz": 30.0, "log10_of_the_rate_per_second": {"HSE06": -9.9, "DD-PBE0": -9.9, "HISS": -12.1, "HSE06, relaxed": -9.7}, "range_in_decades": 2.4}, "250 °C": {"prefactor_THz": 31.0, "log10_of_the_rate_per_second": {"HSE06": -3.2, "DD-PBE0": -3.2, "HISS": -4.8, "HSE06, relaxed": -3.1}, "range_in_decades": 1.7}, "400 °C": {"prefactor_THz": 31.0, "log10_of_the_rate_per_second": {"HSE06": 0.5, "DD-PBE0": 0.5, "HISS": -0.7, "HSE06, relaxed": 0.6}, "range_in_decades": 1.3}}, "notes": ["At the saddle, in r²SCAN, the highest filled level lies over the conduction edge or within 0.3 eV of it, so in a larger cell the band may take its electrons."]}], "barriers_of_the_other_hops_that_were_found,_in_r²SCAN_at_the_lower_cutoff_eV": [1.71, 2.06, 2.09], "notes": ["In r²SCAN and relaxed HSE06, another charge's lowest form lies under the top of every hop that was found, so it may sooner change its charge. Doing so in place may take more."]}, {"charge": "0", "start": {"it_is": "a peroxide ion", "bonds": ["O–O at 1.473 Å"], "its_anions": [{"atom": "O", "its_metals_(and_how_many_O_each_has)": "Zn at 1.98 Å (4 O), In at 2.17 Å (6 O)", "Bader_charge_e": -0.7}, {"atom": "O", "its_metals_(and_how_many_O_each_has)": "In at 2.22 Å (6 O), In at 2.28 Å (5 O)", "Bader_charge_e": -0.71}]}, "other_charges'_lowest_forms,_with_electrons_at_the_conduction_edge": {"−1": {"away_Å": 3.0, "over_this_start,_with_that_move_but_no_barrier_eV": {"HSE06, relaxed": -0.42}}, "−2": {"away_Å": 3.4, "over_this_start,_with_that_move_but_no_barrier_eV": {"r²SCAN": -1.08, "HSE06": -1.21, "DD-PBE0": -1.79, "HISS": -1.89, "HSE06, relaxed": -1.3}}}, "search": "36 relaxations at neighbouring places, 18 NEBs and 23 saddles, some of which may be the same", "hops": [{"hop": "the peroxide moves whole", "saddles_on_the_way": 3, "at_the_highest": "a rearrangement on the way", "film's_change": {"furthest_move": "O by 2.03 Å", "move_over_0.5_Å": "3 O, 1 Zn and 1 In", "bonds_broken": "4 In–O and 2 Zn–O", "bonds_made": "2 In–O and 2 Zn–O"}, "saddle": {"its_unstable_mode_moves_most": "O", "bonds": ["O–O at 1.502 Å"], "its_anions": [{"atom": "O", "its_metals_(and_how_many_O_each_has)": "Zn at 1.92 Å (4 O), In at 2.62 Å (7 O)", "Bader_charge_e": -0.67}, {"atom": "O", "its_metals_(and_how_many_O_each_has)": "In at 2.14 Å (7 O), In at 2.20 Å (6 O)", "Bader_charge_e": -0.75}], "moving_O's_metals": "Zn at 1.92 Å (4 O), In at 2.62 Å (7 O)", "atoms_within_3.5_Å_of_the_moving_O_xyz": "O 0.00 0.00 0.00; O -0.09 0.41 1.44; Zn -1.26 1.23 -0.78; In -0.74 -1.56 1.96; O 0.21 2.18 -1.68; O 2.51 -0.91 0.87; O -0.22 -3.00 0.63; In 1.88 0.42 2.45; In 1.67 2.61 -0.29; O -2.57 0.35 -1.95; O -2.74 -1.21 1.27; O -2.25 2.33 0.47; Zn 1.27 1.12 -3.01", "imaginary_wavenumber_cm⁻¹": 110}, "end": {"it_is": "a peroxide ion", "bonds": ["O–O at 1.507 Å"], "its_anions": [{"atom": "O", "its_metals_(and_how_many_O_each_has)": "Zn at 2.04 Å (5 O), In at 2.23 Å (5 O)", "Bader_charge_e": -0.71}, {"atom": "O", "its_metals_(and_how_many_O_each_has)": "Zn at 2.01 Å (4 O), In at 2.35 Å (6 O)", "Bader_charge_e": -0.71}]}, "end_over_the_start_eV": {"r²SCAN": 0.05, "HSE06": 0.13, "DD-PBE0": 0.13, "HISS": 0.21, "HSE06, relaxed": 0.12}, "barrier_eV": {"r²SCAN": 0.4, "HSE06": 0.45, "DD-PBE0": 0.45, "HISS": 0.53, "HSE06, relaxed": 0.44}, "barrier's_range_across_methods": {"eV": 0.14, "percent_of_their_mean": 30}, "zero-point_change_eV": -0.02, "other_saddles_that_slow_it": [{"over_r²SCAN's_highest_eV": {"r²SCAN": -0.09, "HSE06": -0.03, "DD-PBE0": -0.04, "HISS": 0.02}, "imaginary_wavenumber_cm⁻¹": 89, "zero-point_change_eV": -0.04, "prefactor_THz": {"100 °C": 17.0, "250 °C": 14.0, "400 °C": 13.0}}], "rates": {"100 °C": {"prefactor_THz": 12.0, "log10_of_the_rate_per_second": {"r²SCAN": 7.7, "HSE06": 6.9, "DD-PBE0": 6.9, "HISS": 5.5, "HSE06, relaxed": 7.0}, "range_in_decades": 2.2}, "250 °C": {"prefactor_THz": 11.0, "log10_of_the_rate_per_second": {"r²SCAN": 9.2, "HSE06": 8.6, "DD-PBE0": 8.6, "HISS": 7.5, "HSE06, relaxed": 8.7}, "range_in_decades": 1.6}, "400 °C": {"prefactor_THz": 10.0, "log10_of_the_rate_per_second": {"r²SCAN": 10.0, "HSE06": 9.5, "DD-PBE0": 9.5, "HISS": 8.7, "HSE06, relaxed": 9.6}, "range_in_decades": 1.3}}, "notes": ["Its rates count the other saddle given too, while the barrier and the prefactor beside them are those of r²SCAN's highest alone. A height over it is from single points at both saddles, as the search left them, with spin tested only at a narrow gap. Relaxed HSE06 takes HSE06's."]}], "barriers_of_the_other_hops_that_were_found,_in_r²SCAN_at_the_lower_cutoff_eV": [1.29, 1.39, 1.6, 1.64, 1.76, 1.93, 2.27], "notes": ["In r²SCAN, HSE06, DD-PBE0, HISS and relaxed HSE06, another charge's lowest form lies under the top of every hop that was found, so it may sooner change its charge in a film that has free electrons. Doing so in place may take more."]}], "note_on_the_runs": "A run of rough relaxations has up to four, with the time of all and the steps of the longest.", "run_times": ["rough r²SCAN relaxations of a search, in our DFT code, 15 runs (169 atoms): 451 to 2,941 s each on 4 vCPUs (AMD EPYC, Intel Xeon).", "rough r²SCAN bands, with their saddles and descents, in our DFT code, 34 runs (169 atoms): 231 to 3,971 s each on 4 vCPUs (AMD EPYC, AMD EPYC 9755, Intel Xeon).", "r²SCAN saddle search and single point, in our DFT code, 3 runs (169 atoms): 222 to 305 s each on 8 vCPUs (AMD EPYC, AMD EPYC 9755).", "single points in HSE06, DD-PBE0, HISS, with the search for lower states, in our DFT code, 6 runs (169 atoms): 38 to 101 s each on one H100.", "HSE06 saddle search and single point, in our DFT code, 3 runs (169 atoms): 30 to 35 s each on one H100.", "r²SCAN relaxation and single point, in our DFT code, 3 runs (169 atoms): 210 to 316 s each on 8 vCPUs (AMD EPYC, AMD EPYC 9755).", "HSE06 relaxation and single point, in our DFT code, 3 runs (169 atoms): 25 to 39 s each on one H100.", "the whole cell's rough r²SCAN force constants, by finite differences, in our DFT code, 7 runs (169 atoms): 193 to 235 s each on one H100.", "single points in r²SCAN, HSE06, DD-PBE0, HISS, with the search for lower states, in our DFT code, 5 runs (169 atoms): 42 to 98 s each on one H100."]}